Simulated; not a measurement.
{"subject": "Diffusion of C along the Σ5 (001) twist boundary of Ir (fcc)", "series": ["Solutes and the host's own atoms diffusing along the Σ5 (001) twist boundary of Ir (fcc), in which the moving element changes", "Diffusion of C along grain boundaries of Ir (fcc), in which the boundary changes", "Diffusion of C along the Σ5 (001) twist boundary of metals, in which the host changes"], "method": "Plane-wave PAW r²SCAN, at a cutoff of 570 eV, with no spin–orbit coupling, zero-point energy, tunnelling or entropy. The periodic cell has 140 sites and one defect, 8.6 Å from its images. Its size is fixed, as are the atoms at its second boundary, 13.7 Å away. The perfect crystal's cell has 108 sites, and meshes that are about as dense. A learned potential proposed the defect's forms and the hops between them, some of several atoms at once, within about 4.5 Å of the boundary. An optimiser of ours then relaxed on r²SCAN's forces the forms that might be lowest, and the forms and saddles of the lowest routes, aiming at 0.03 eV/Å, on 5 k-points and with a Gaussian smearing of 0.25 eV. Those runs had no spin. Hops in which atoms pass from site to site in a ring round the cell were left out. Each relaxed hop was traced from end to end, in steps that move no atom by more than about 1 Å, so a short one may have no points but its ends and its top. No frequencies were calculated. Each energy is a single point on 28 k-points, with a search for lower electronic states, extrapolated from a smearing of 0.15 eV. There the program solves a few k-points and interpolates to the rest, and the search's trials take a coarser mesh. The other methods are such single points on r²SCAN's deciding structures, on 28 k-points, scaled to their own volume of Ir: PBEsol (390 eV, lengths × 0.9959) and RPBE (390 eV, lengths × 1.011). Lengths, charges and moments are r²SCAN's. A route is a chain of hops that carries C on without end, at least partly along the named direction, and its migration barrier is its highest point over that defect's lowest form. Each activation energy counts from the lowest state in its own cell, so where the boundary binds the mover it can have a higher one than the crystal and still carry more. An activation energy adds the cost of forming that defect from the lowest state of C in the same cell, with the host's atoms taken from or given to the perfect crystal. C was made to travel only as an interstitial.", "known_errors": "In random cases without a gap, a second search, twice as hard and on another potential, changed the easiest direction's value by 0.03 eV on average (2% of the mean value), and by over 0.1 eV in 4 of 32, and the other direction's by 0.02 eV on average (1% of the mean value), and by over 0.1 eV in 3 of 32. In tests, mostly of metals' grain boundaries, a new search in a cell of about twice the area changed the easiest direction's value by 0.15 eV on average (8% of the mean value), and by over 0.1 eV in 7 of 12, and the other direction's by 0.13 eV on average (6% of the mean value), and by over 0.1 eV in 3 of 11. One ordered boundary or interface at 0 K isn't a real one, which is more disordered and has many routes.", "lab_check": "This sort missed its lab check, of activation energies in metals. Differences between guests in one metal were off by 0.41 eV, or 148% of their measured size. Differences between metals' self-diffusion were off by 0.50 eV, or 54% of their measured size. Most guests' measurements are of the triple product, which includes segregation, and were compared with the route's top over the guest in the perfect crystal. The median of three of our higher-energy boundaries stood for a polycrystal. Each was taken in its easiest direction, though a real polycrystal needs the harder ones too.", "clean_boundary": {"method": "r²SCAN", "crystal": "fcc", "sigma": 5, "disorientation_deg": 36.87, "energy_J_m2": 1.34, "excess_volume_A": 0.26, "work_of_separation_J_m2": 4.97, "roomiest_hole_radius_A": 2.02, "roomiest_hole_radius_in_the_bulk_A": 1.92, "repeat_in_coincidence_cells": 1, "found_by": "A search of 1,067 trials on interatomic potentials, ranked by the learned PET-MAD, varied the grains' slide, the boundary's number of atoms and its repeat, at the crystal's composition. r²SCAN relaxed the lowest candidates, and this is the lowest of those that ended soundly, or the simplest that ties with it."}, "in_the_perfect_crystal": [{"defect": "C on a site", "searched": {"PET-MAD": {"starts": 5, "forms": 1}, "r²SCAN": {"forms": 1}}, "forms": [{"form": "A", "C": {"neighbours_A": {"Ir": [1.99, 1.99, 1.99, 1.99, 2.05]}, "next_atom_beyond_those_A": 3.32, "Voronoi_volume_A3": 11.3, "from_the_nearest_Ir_site_A": 1.87, "Bader_charge_e": -0.59}, "over_the_lowest_form_eV": {"r²SCAN": 0.0}}], "lowest_form_over_the_lowest_state_of_C_here_eV": {"r²SCAN": 0.56, "PBEsol": 0.84, "RPBE": 0.58}}, {"defect": "C as an interstitial", "searched": {"PET-MAD": {"starts": 23, "forms": 2, "paths": 8}, "r²SCAN": {"forms": 2, "paths": 1}}, "forms": [{"form": "A", "C": {"neighbours_A": {"Ir": [2.03, 2.03, 2.03, 2.03, 2.03, 2.03]}, "next_atom_beyond_those_A": 3.37, "Voronoi_volume_A3": 8.4, "Bader_charge_e": -0.67}, "over_the_lowest_form_eV": {"r²SCAN": 0.0}}, {"form": "B", "C": {"neighbours_A": {"Ir": [1.9, 1.9, 1.9, 1.9]}, "next_atom_beyond_those_A": 3.2, "Voronoi_volume_A3": 10.2, "Bader_charge_e": -0.52}, "over_the_lowest_form_eV": {"r²SCAN": 0.63}}], "lowest_form_over_the_lowest_state_of_C_here_eV": {"r²SCAN": 0.0, "PBEsol": 0.0, "RPBE": 0.0}, "main_hops": [{"hop": 1, "between_forms": ["A", "B"], "atoms_that_move_A": [["C", 1.66]], "C_at_the_top": {"neighbours_A": {"Ir": [1.85, 1.85, 1.85]}, "next_atom_beyond_those_A": 2.44, "Voronoi_volume_A3": 9.5, "Bader_charge_e": -0.49}, "top_over_its_two_ends_eV": {"r²SCAN": [1.55, 0.92]}, "top_over_the_lowest_form_eV": {"r²SCAN": 1.55}}], "lowest_route_in_any_direction": {"hops_in_a_repeat": 2, "repeat_A": 2.72, "highest_hop": 1, "migration_barrier_eV": {"r²SCAN": 1.55, "PBEsol": 1.73, "RPBE": 1.49}}}], "at_the_boundary": [{"defect": "C on a site", "searched": {"PET-MAD": {"starts": 36, "forms": 22}, "r²SCAN": {"forms": 4}}, "forms": [{"form": "A", "C": {"height_A": 0.28, "neighbours_A": {"Ir": [1.95, 1.97, 2.02, 2.08]}, "next_atom_beyond_those_A": 2.61, "Voronoi_volume_A3": 11.8, "from_the_nearest_Ir_site_A": 1.77, "Bader_charge_e": -0.49}, "over_the_lowest_form_eV": {"r²SCAN": 0.0}}], "lowest_form_over_the_lowest_state_of_C_here_eV": {"r²SCAN": 0.56, "PBEsol": 0.61, "RPBE": 0.52}}, {"defect": "C as an interstitial", "searched": {"PET-MAD": {"starts": 136, "forms": 70, "paths": 709}, "r²SCAN": {"forms": 10, "paths": 10, "further_tops_looked_at": 6}}, "forms": [{"form": "A", "C": {"height_A": 0.0, "neighbours_A": {"Ir": [1.92, 1.92, 1.93, 1.93]}, "next_atom_beyond_those_A": 3.2, "Voronoi_volume_A3": 11.1, "Bader_charge_e": -0.52}, "over_the_lowest_form_eV": {"r²SCAN": 0.0}}, {"form": "B", "C": {"height_A": 0.0, "neighbours_A": {"Ir": [1.92, 1.92, 1.93, 1.93]}, "next_atom_beyond_those_A": 3.2, "Voronoi_volume_A3": 11.1, "Bader_charge_e": -0.52}, "over_the_lowest_form_eV": {"r²SCAN": 0.01}}, {"form": "C", "C": {"height_A": 0.48, "neighbours_A": {"Ir": [2.0, 2.03, 2.07, 2.07, 2.11]}, "next_atom_beyond_those_A": 2.49, "Voronoi_volume_A3": 9.4, "Bader_charge_e": -0.6}, "over_the_lowest_form_eV": {"r²SCAN": 0.11}}, {"form": "D", "C": {"height_A": 0.49, "neighbours_A": {"Ir": [2.0, 2.03, 2.07, 2.07, 2.1]}, "next_atom_beyond_those_A": 2.51, "Voronoi_volume_A3": 9.4, "Bader_charge_e": -0.59}, "over_the_lowest_form_eV": {"r²SCAN": 0.12}}, {"form": "E", "C": {"height_A": 0.49, "neighbours_A": {"Ir": [2.0, 2.03, 2.07, 2.07, 2.1]}, "next_atom_beyond_those_A": 2.51, "Voronoi_volume_A3": 9.4, "Bader_charge_e": -0.59}, "over_the_lowest_form_eV": {"r²SCAN": 0.12}}, {"form": "F", "C": {"height_A": 0.48, "neighbours_A": {"Ir": [2.0, 2.03, 2.07, 2.08, 2.1]}, "next_atom_beyond_those_A": 2.49, "Voronoi_volume_A3": 9.4, "Bader_charge_e": -0.6}, "over_the_lowest_form_eV": {"r²SCAN": 0.13}}, {"form": "G", "C": {"height_A": 0.99, "neighbours_A": {"Ir": [2.02, 2.02, 2.02, 2.02, 2.06, 2.13]}, "next_atom_beyond_those_A": 3.44, "Voronoi_volume_A3": 8.6, "Bader_charge_e": -0.68}, "over_the_lowest_form_eV": {"r²SCAN": 0.63}}, {"form": "H", "C": {"height_A": 0.99, "neighbours_A": {"Ir": [2.02, 2.02, 2.02, 2.02, 2.05, 2.13]}, "next_atom_beyond_those_A": 3.44, "Voronoi_volume_A3": 8.6, "Bader_charge_e": -0.68}, "over_the_lowest_form_eV": {"r²SCAN": 0.65}}], "lowest_form_over_the_lowest_state_of_C_here_eV": {"r²SCAN": 0.0, "PBEsol": 0.0, "RPBE": 0.0}, "main_hops": [{"hop": 1, "between_forms": ["B", "C"], "atoms_that_move_A": [["C", 1.42]], "C_at_the_top": {"height_A": 0.25, "neighbours_A": {"Ir": [1.89, 1.9, 1.95]}, "next_atom_beyond_those_A": 2.41, "Voronoi_volume_A3": 10.3, "Bader_charge_e": -0.53}, "top_over_its_two_ends_eV": {"r²SCAN": [0.67, 0.57]}, "top_over_the_lowest_form_eV": {"r²SCAN": 0.69}}, {"hop": 2, "between_forms": ["B", "D"], "atoms_that_move_A": [["C", 1.42]], "C_at_the_top": {"height_A": 0.25, "neighbours_A": {"Ir": [1.89, 1.9, 1.95]}, "next_atom_beyond_those_A": 2.39, "Voronoi_volume_A3": 10.2, "Bader_charge_e": -0.53}, "top_over_its_two_ends_eV": {"r²SCAN": [0.67, 0.57]}, "top_over_the_lowest_form_eV": {"r²SCAN": 0.69}}, {"hop": 3, "between_forms": ["B", "F"], "atoms_that_move_A": [["C", 1.43]], "C_at_the_top": {"height_A": 0.25, "neighbours_A": {"Ir": [1.89, 1.9, 1.95]}, "next_atom_beyond_those_A": 2.41, "Voronoi_volume_A3": 10.2, "Bader_charge_e": -0.53}, "top_over_its_two_ends_eV": {"r²SCAN": [0.68, 0.56]}, "top_over_the_lowest_form_eV": {"r²SCAN": 0.69}}, {"hop": 4, "between_forms": ["B", "E"], "atoms_that_move_A": [["C", 1.43]], "C_at_the_top": {"height_A": 0.25, "neighbours_A": {"Ir": [1.89, 1.9, 1.95]}, "next_atom_beyond_those_A": 2.4, "Voronoi_volume_A3": 10.3, "Bader_charge_e": -0.53}, "top_over_its_two_ends_eV": {"r²SCAN": [0.68, 0.58]}, "top_over_the_lowest_form_eV": {"r²SCAN": 0.7}}, {"hop": 5, "between_forms": ["G", "F"], "atoms_that_move_A": [["C", 2.39]], "C_at_the_top": {"height_A": 0.41, "neighbours_A": {"Ir": [1.85, 1.89, 1.9]}, "next_atom_beyond_those_A": 2.57, "Voronoi_volume_A3": 10.7, "Bader_charge_e": -0.48}, "top_over_its_two_ends_eV": {"r²SCAN": [0.59, 1.09]}, "top_over_the_lowest_form_eV": {"r²SCAN": 1.22}}, {"hop": 6, "between_forms": ["H", "E"], "atoms_that_move_A": [["C", 2.4]], "C_at_the_top": {"height_A": 0.42, "neighbours_A": {"Ir": [1.85, 1.89, 1.9]}, "next_atom_beyond_those_A": 2.55, "Voronoi_volume_A3": 10.7, "Bader_charge_e": -0.48}, "top_over_its_two_ends_eV": {"r²SCAN": [0.57, 1.11]}, "top_over_the_lowest_form_eV": {"r²SCAN": 1.22}}, {"hop": 7, "between_forms": ["G", "D"], "atoms_that_move_A": [["C", 2.41]], "C_at_the_top": {"height_A": 0.41, "neighbours_A": {"Ir": [1.85, 1.89, 1.9]}, "next_atom_beyond_those_A": 2.57, "Voronoi_volume_A3": 10.7, "Bader_charge_e": -0.48}, "top_over_its_two_ends_eV": {"r²SCAN": [0.6, 1.11]}, "top_over_the_lowest_form_eV": {"r²SCAN": 1.23}}, {"hop": 8, "between_forms": ["H", "C"], "atoms_that_move_A": [["C", 2.4]], "C_at_the_top": {"height_A": 0.42, "neighbours_A": {"Ir": [1.85, 1.89, 1.9]}, "next_atom_beyond_those_A": 2.56, "Voronoi_volume_A3": 10.7, "Bader_charge_e": -0.48}, "top_over_its_two_ends_eV": {"r²SCAN": [0.58, 1.12]}, "top_over_the_lowest_form_eV": {"r²SCAN": 1.23}}], "lowest_route_along_[310]": {"hops_in_a_repeat": 4, "repeat_A": {"[310]": 6.08, "[-130]": 0.0}, "highest_hop": 7, "migration_barrier_eV": {"r²SCAN": 1.23, "PBEsol": 1.25, "RPBE": 1.12}}, "lowest_route_along_[-130]": {"hops_in_a_repeat": 4, "repeat_A": {"[310]": 0.0, "[-130]": 6.08}, "highest_hop": 8, "migration_barrier_eV": {"r²SCAN": 1.23, "PBEsol": 1.25, "RPBE": 1.12}}}], "result": {"in the perfect crystal": {"carried_in_r²SCAN_by": "C as an interstitial", "activation_energy_eV": {"r²SCAN": 1.55, "PBEsol": 1.73, "RPBE": 1.49}}, "along [310]": {"carried_in_r²SCAN_by": "C as an interstitial", "activation_energy_eV": {"r²SCAN": 1.23, "PBEsol": 1.25, "RPBE": 1.12}}, "along [-130]": {"carried_in_r²SCAN_by": "C as an interstitial", "activation_energy_eV": {"r²SCAN": 1.23, "PBEsol": 1.25, "RPBE": 1.12}}, "segregation_energy_eV_negative_if_bound": {"r²SCAN": -1.21, "PBEsol": -1.06, "RPBE": -1.03}, "easiest_top_over_the_lowest_state_in_the_perfect_crystal_eV": {"r²SCAN": 0.02, "PBEsol": 0.19, "RPBE": 0.09}, "easiest_direction_less_the_perfect_crystal_eV": {"r²SCAN": -0.32, "PBEsol": -0.49, "RPBE": -0.37}, "agreement": "The methods agree on the sign. In r²SCAN, PBEsol and RPBE the activation energy is lower along the boundary. They span 0.17 eV, or 35% of the largest.", "with_the_segregation_energy_counted": {"about": "That difference plus the segregation energy is the change in the activation energy of the flux of C, while it's dilute and in equilibrium with the perfect crystal. A strongly bound one soon fills its sites, and then gains less.", "easiest_direction_less_the_perfect_crystal_eV": {"r²SCAN": -1.53, "PBEsol": -1.54, "RPBE": -1.4}, "agreement": "The methods agree on the sign. In r²SCAN, PBEsol and RPBE that flux has a lower activation energy along the boundary. They span 0.14 eV, or 9% of the largest."}, "log10_rates": {"about": "The common logarithm of (kT/h) exp(−E/kT), per second, with that activation energy as E. The prefactor is assumed, and entropies and correlation are left out, so it may be off by a few powers of ten.", "at_100_C": {"easiest direction": {"r²SCAN": -3.7, "PBEsol": -4.0, "RPBE": -2.2, "spread": 1.8}, "perfect crystal": {"r²SCAN": -8.0, "PBEsol": -10.5, "RPBE": -7.2, "spread": 3.3}}, "at_400_C": {"easiest direction": {"r²SCAN": 3.9, "PBEsol": 3.8, "RPBE": 4.8, "spread": 1.0}, "perfect crystal": {"r²SCAN": 1.5, "PBEsol": 0.2, "RPBE": 2.0, "spread": 1.8}}}}, "structures": {"of": "C as an interstitial, at the boundary, relaxed in r²SCAN", "cell_A": [[6.0794, 6.0794, 0.0], [-6.0794, 6.0794, 0.0], [-1.2228, -2.4329, 27.4378]], "boundary_at_z_A": 13.72, "symbols": "Ir Ir Ir Ir Ir Ir Ir Ir Ir Ir Ir Ir Ir Ir Ir Ir Ir Ir Ir Ir Ir Ir Ir Ir Ir Ir Ir Ir Ir Ir Ir Ir Ir Ir Ir Ir Ir Ir Ir Ir Ir Ir Ir Ir Ir Ir Ir Ir Ir Ir Ir Ir Ir Ir Ir Ir Ir Ir Ir Ir Ir Ir Ir Ir Ir Ir Ir Ir Ir Ir Ir Ir Ir Ir Ir Ir Ir Ir Ir Ir Ir Ir Ir Ir Ir Ir Ir Ir Ir Ir Ir Ir Ir Ir Ir Ir Ir Ir Ir Ir Ir Ir Ir Ir Ir Ir Ir Ir Ir Ir Ir Ir Ir Ir Ir Ir Ir Ir Ir Ir Ir Ir Ir Ir Ir Ir Ir Ir Ir Ir Ir Ir Ir Ir Ir Ir Ir Ir Ir Ir C", "lowest_form_A": [[-0.0, 0.0, 0.86], [2.44, 1.23, 1.17], [3.64, 4.85, 1.17], [4.85, 2.44, 1.17], [1.23, 3.64, 1.17], [4.26, -0.62, 26.27], [-0.62, 1.84, 26.27], [0.59, -1.84, 26.27], [3.05, 3.05, 26.27], [1.82, 0.61, 26.57], [-0.0, 6.08, 0.86], [2.44, 7.31, 1.17], [3.64, 10.93, 1.17], [4.85, 8.52, 1.17], [1.23, 9.71, 1.17], [4.26, 5.46, 26.27], [-0.62, 7.92, 26.27], [0.59, 4.24, 26.27], [3.05, 9.13, 26.27], [1.82, 6.69, 26.57], [0.61, 1.81, 2.99], [5.48, 4.27, 3.0], [1.81, 5.47, 3.0], [4.27, 0.61, 3.0], [3.04, 3.04, 3.04], [1.2, 3.65, 4.93], [2.43, 1.21, 4.93], [3.64, 4.88, 4.93], [4.88, 2.44, 4.93], [0.0, 0.0, 4.93], [5.46, 4.26, 6.85], [0.62, 1.82, 6.85], [3.04, 3.04, 6.85], [1.82, 5.46, 6.85], [4.26, 0.62, 6.84], [0.0, -0.0, 8.77], [1.21, 3.64, 8.78], [4.86, 2.44, 8.75], [3.64, 4.88, 8.78], [2.43, 1.2, 8.76], [3.04, 3.02, 10.65], [1.81, -0.6, 10.7], [5.49, 4.26, 10.68], [0.61, 1.81, 10.71], [4.27, 0.6, 10.7], [4.86, 2.42, 12.54], [2.45, 1.23, 12.54], [3.66, 4.71, 12.52], [1.23, 3.62, 12.54], [0.04, 0.02, 12.84], [3.02, 3.0, 14.61], [1.81, 0.6, 14.9], [0.58, 4.27, 14.9], [-0.59, 1.81, 14.9], [4.26, -0.59, 14.9], [4.86, 3.63, 16.76], [1.23, 2.43, 16.73], [3.64, 1.22, 16.74], [2.43, -1.23, 16.74], [0.02, 0.0, 16.8], [3.04, 3.04, 18.67], [4.23, -0.61, 18.68], [0.6, 4.24, 18.66], [-0.61, 1.83, 18.66], [1.84, 0.61, 18.69], [4.86, 3.66, 20.59], [2.43, -1.22, 20.6], [3.65, 1.23, 20.6], [1.2, 2.42, 20.59], [-0.0, -0.01, 20.6], [3.02, 3.04, 22.51], [-0.62, 1.81, 22.51], [0.62, -1.83, 22.51], [4.25, -0.6, 22.52], [1.82, 0.61, 22.52], [4.86, 3.64, 24.41], [2.43, -1.21, 24.44], [3.63, 1.22, 24.45], [1.21, 2.42, 24.45], [0.01, 0.0, 24.45], [0.61, 7.89, 3.0], [5.48, 10.35, 2.99], [1.81, 11.55, 3.0], [4.27, 6.69, 3.0], [3.04, 9.12, 3.03], [1.21, 9.72, 4.93], [2.44, 7.28, 4.93], [3.65, 10.95, 4.93], [4.88, 8.51, 4.93], [0.0, 6.08, 4.93], [5.46, 10.33, 6.85], [0.62, 7.9, 6.85], [3.04, 9.12, 6.85], [1.82, 11.54, 6.84], [4.26, 6.7, 6.85], [0.0, 6.08, 8.77], [1.22, 9.72, 8.75], [4.88, 8.51, 8.78], [3.65, 10.96, 8.76], [2.44, 7.28, 8.78], [3.04, 9.14, 10.64], [1.8, 5.47, 10.7], [5.47, 10.35, 10.71], [0.59, 7.9, 10.68], [4.28, 6.69, 10.7], [4.86, 8.54, 12.54], [2.42, 7.45, 12.52], [3.63, 10.93, 12.54], [1.22, 9.74, 12.54], [-0.04, 6.06, 12.84], [3.05, 9.15, 14.61], [1.66, 6.7, 14.92], [0.61, 10.34, 14.9], [-0.63, 7.9, 14.9], [4.41, 5.46, 14.92], [4.84, 9.73, 16.73], [1.21, 8.53, 16.76], [3.64, 7.32, 16.75], [2.43, 4.84, 16.75], [-0.02, 6.08, 16.8], [3.03, 9.12, 18.67], [4.24, 5.48, 18.66], [0.6, 10.34, 18.69], [-0.61, 7.9, 18.69], [1.83, 6.68, 18.67], [4.86, 9.73, 20.58], [2.43, 4.86, 20.59], [3.65, 7.3, 20.59], [1.21, 8.5, 20.6], [0.0, 6.07, 20.6], [3.03, 9.12, 22.51], [-0.61, 7.89, 22.51], [0.62, 4.25, 22.51], [4.25, 5.48, 22.51], [1.82, 6.69, 22.52], [4.86, 9.73, 24.41], [2.43, 4.87, 24.44], [3.63, 7.29, 24.45], [1.22, 8.5, 24.45], [0.01, 6.08, 24.45], [3.04, 6.08, 13.72]], "top_of_the_easiest_route_A": [[-0.0, 0.0, 0.86], [2.44, 1.23, 1.17], [3.64, 4.85, 1.17], [4.85, 2.44, 1.17], [1.23, 3.64, 1.17], [4.26, -0.62, 26.27], [-0.62, 1.84, 26.27], [0.59, -1.84, 26.27], [3.05, 3.05, 26.27], [1.82, 0.61, 26.57], [-0.0, 6.08, 0.86], [2.44, 7.31, 1.17], [3.64, 10.93, 1.17], [4.85, 8.52, 1.17], [1.23, 9.71, 1.17], [4.26, 5.46, 26.27], [-0.62, 7.92, 26.27], [0.59, 4.24, 26.27], [3.05, 9.13, 26.27], [1.82, 6.69, 26.57], [0.6, 1.8, 2.99], [5.47, 4.26, 2.99], [1.8, 5.47, 2.99], [4.26, 0.6, 2.99], [3.03, 3.03, 3.03], [1.2, 3.63, 4.92], [2.42, 1.19, 4.92], [3.63, 4.86, 4.92], [4.86, 2.42, 4.92], [-0.02, -0.02, 4.92], [5.43, 4.24, 6.84], [0.6, 1.8, 6.84], [3.02, 3.02, 6.84], [1.81, 5.43, 6.84], [4.24, 0.6, 6.84], [-0.03, -0.04, 8.76], [1.18, 3.61, 8.76], [4.85, 2.41, 8.77], [3.62, 4.84, 8.77], [2.41, 1.18, 8.76], [3.01, 3.01, 10.64], [1.79, -0.68, 10.64], [5.45, 4.24, 10.71], [0.56, 1.76, 10.68], [4.27, 0.55, 10.66], [4.83, 2.42, 12.52], [2.45, 1.02, 12.46], [3.61, 4.84, 12.55], [1.06, 3.78, 12.49], [-0.01, -0.04, 12.87], [3.11, 3.12, 14.97], [1.82, 0.62, 14.91], [0.61, 4.31, 14.92], [-0.58, 1.84, 14.9], [4.27, -0.56, 14.89], [4.94, 3.7, 16.8], [1.23, 2.47, 16.77], [3.68, 1.24, 16.77], [2.46, -1.2, 16.75], [0.03, 0.04, 16.79], [3.06, 3.07, 18.69], [4.27, -0.58, 18.68], [0.62, 4.28, 18.69], [-0.59, 1.86, 18.68], [1.86, 0.63, 18.69], [4.88, 3.68, 20.6], [2.46, -1.19, 20.61], [3.67, 1.25, 20.6], [1.23, 2.44, 20.6], [0.02, 0.02, 20.61], [3.04, 3.06, 22.51], [-0.6, 1.83, 22.52], [0.63, -1.81, 22.52], [4.27, -0.58, 22.52], [1.84, 0.62, 22.52], [4.86, 3.65, 24.41], [2.43, -1.2, 24.45], [3.64, 1.22, 24.45], [1.22, 2.43, 24.45], [0.02, 0.01, 24.45], [0.6, 7.88, 2.99], [5.47, 10.34, 2.99], [1.8, 11.55, 2.99], [4.26, 6.68, 2.99], [3.03, 9.11, 3.03], [1.19, 9.71, 4.92], [2.42, 7.27, 4.92], [3.63, 10.94, 4.92], [4.86, 8.5, 4.92], [-0.01, 6.06, 4.92], [5.44, 10.32, 6.84], [0.6, 7.88, 6.84], [3.02, 9.1, 6.83], [1.8, 11.52, 6.84], [4.24, 6.68, 6.84], [-0.02, 6.05, 8.74], [1.18, 9.68, 8.74], [4.84, 8.47, 8.76], [3.61, 10.92, 8.73], [2.41, 7.26, 8.76], [3.01, 9.08, 10.66], [1.79, 5.48, 10.66], [5.41, 10.29, 10.61], [0.57, 7.86, 10.71], [4.23, 6.65, 10.71], [4.84, 8.48, 12.53], [2.42, 7.29, 12.54], [3.65, 10.87, 12.53], [1.21, 9.69, 12.55], [-0.03, 6.13, 12.91], [3.05, 9.15, 14.58], [1.84, 6.71, 14.91], [0.62, 10.38, 14.9], [-0.56, 7.93, 14.91], [4.3, 5.53, 14.91], [4.86, 9.75, 16.73], [1.26, 8.55, 16.74], [3.66, 7.34, 16.75], [2.45, 4.93, 16.79], [0.02, 6.12, 16.78], [3.06, 9.15, 18.68], [4.27, 5.51, 18.69], [0.65, 10.36, 18.71], [-0.58, 7.94, 18.69], [1.85, 6.72, 18.7], [4.88, 9.75, 20.6], [2.44, 4.89, 20.6], [3.66, 7.33, 20.61], [1.22, 8.53, 20.61], [0.02, 6.09, 20.61], [3.04, 9.14, 22.52], [-0.6, 7.91, 22.52], [0.63, 4.26, 22.52], [4.26, 5.5, 22.52], [1.83, 6.7, 22.52], [4.86, 9.73, 24.41], [2.43, 4.88, 24.45], [3.64, 7.3, 24.45], [1.22, 8.51, 24.45], [0.02, 6.09, 24.46], [2.4, 2.71, 13.31]]}, "run_times": ["search for forms and paths on the learned potential PET-MAD, 14 runs (108 to 141 atoms): 3 to 604 s each on 8 vCPUs (AMD EPYC, Intel Xeon).", "search for forms and paths on the learned potential PET-MAD (141 atoms): 6,154 s on 16 vCPUs (AMD EPYC).", "r²SCAN relaxations of forms, paths and saddles in the DFT code, 25 runs (140 to 141 atoms): 96 to 3,739 s each on 16 vCPUs (AMD EPYC, Intel Xeon).", "r²SCAN single point, with a search for lower electronic states, in the DFT code, 21 runs (108 to 141 atoms): 472 to 5,212 s each on 16 vCPUs (AMD EPYC, AMD EPYC 9755, Intel Xeon, Intel Xeon 6975P-C).", "PBEsol stresses of the perfect crystal, for its lattice, in the DFT code (1 atoms): 5 s on 16 vCPUs (AMD EPYC).", "PBEsol single point, with a search for lower electronic states, in the DFT code, 2 runs (108 to 140 atoms): 110 to 499 s each on 16 vCPUs (AMD EPYC).", "RPBE stresses of the perfect crystal, for its lattice, in the DFT code (1 atoms): 5 s on 16 vCPUs (AMD EPYC).", "RPBE single point, with a search for lower electronic states, in the DFT code, 2 runs (108 to 140 atoms): 113 to 1,118 s each on 16 vCPUs (AMD EPYC, Intel Xeon).", "PBEsol single point, with a search for lower electronic states, in the DFT code, 10 runs (108 to 141 atoms): 20 to 31 s each on one H100.", "RPBE single point, with a search for lower electronic states, in the DFT code, 10 runs (108 to 141 atoms): 21 to 28 s each on one H100.", "r²SCAN single point, with a search for lower electronic states, in the DFT code, 2 runs (108 to 140 atoms): 49 to 59 s each on one H200.", "r²SCAN relaxations of forms, paths and saddles in the DFT code, 4 runs (108 to 109 atoms): 224 to 365 s each on 8 vCPUs (AMD EPYC)."]}